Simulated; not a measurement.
{"material": "P4₂/nmc HfO₂(001) on Pbca PdS₂(001)", "family": "junctions of semiconductors and insulators", "design": {"substrate": "PdS2", "film": "HfO2 P4_2/nmc", "fit": 1}, "method": "One abrupt interface between two stoichiometric slabs in vacuum, at 0 K, with the film strained to the substrate. Indices are on the axes of each space group's standard setting. Each crystal was relaxed beforehand in r²SCAN+rVV10 in VASP. The learned potential PET-MAD ranked its faces and endings, and with D3 chose the arrangement, and but for magnetic metals and some other magnets set the film's thinning and inner displacements and each slab's far face, which DFT holds as they are. r²SCAN+rVV10 in our DFT code (PAW, 480 eV, dipole correction) relaxed up to 6 Å on each side of the interface, and the same atoms of each slab alone, for up to three pairs of endings. The values are those of the pair with the highest work of separation less the cost of its two cuts, which is the potential's less what the bare slabs gain in DFT. Band edges are those of the unstrained bulk crystals in HSE06, plus any spin–orbit shift from r²SCAN in VASP, lined up by the atoms' potentials in each slab's middle, and followed to the interface along any field there.", "check_against_measurements": {"summary": "The valence offsets were compared with published measurements on 103 pairs, whatever face was measured, and the conduction offsets on 40, many of them derived from measured gaps. They were 0.91 and 0.93 eV off (root mean square). Half of the valence offsets were within 0.38 eV, but 19 missed by over 1 eV, and the worst by 3.9 eV. Sorted afterwards, those with a face that is said to be made neutral by a partly filled plane, or with a warning of a field, did no better than predicting no change, and those with a gap of over 6 eV were about 1.2 eV off. The work and the dipole are unchecked. About a fifth of the library was added after this comparison: most of its magnets, ordered alloys and semimetals, every crystal of over 24 atoms, and those with Pr, Nd or a noble gas.", "properties": {"valence offset": {"bar": "missed, with a mean error in a change of 0.92 eV, against a bar of 0.35 and 1.76 for predicting no change", "least_change_taken_as_resolved": "0.95 eV"}, "conduction offset": {"bar": "missed, with a mean error in a change of 0.70 eV, against a bar of 0.35 and 1.42 for predicting no change", "least_change_taken_as_resolved": "0.95 eV"}}}, "warnings": ["Nothing tests how far the two crystals would react in time, or whether this interface could be grown. Other faces, endings or oxygen contents can give very different values."], "substrate": {"formula": "PdS2", "space_group": "Pbca", "lattice_lengths_A": [5.48, 5.559, 7.543], "face": "(001)", "cells_in_the_ending": 1, "outer_planes_before_relaxing": "S₂, Pd₂ at 0.6 Å, S₂ at 1.2 Å", "on_the_relaxed_bare_face": "each element's outermost atom lies at a depth of 0.0 Å for S and 0.7 Å for Pd", "hse06_gap_eV": 0.91, "r2scan_rvv10_gap_without_spin_orbit_coupling_eV": 0.12, "spin_orbit_coupling_included": true, "bare_ionisation_energy_eV": 5.36, "bare_electron_affinity_eV": 4.45}, "film": {"formula": "HfO2", "space_group": "P4_2/nmc", "lattice_lengths_A": [3.564, 3.564, 5.152], "face": "(001)", "cells_in_the_ending": 1, "outer_planes_before_relaxing": "O, Hf at 1.0 Å, O at 2.1 Å, O at 2.6 Å", "on_the_relaxed_bare_face": "each element's outermost atom lies at a depth of 0.0 Å for O and 1.0 Å for Hf", "note": "The lattice lengths are the unstrained crystal's, and the bare levels the strained film's.", "hse06_gap_eV": 6.3, "r2scan_rvv10_gap_without_spin_orbit_coupling_eV": 5.16, "spin_orbit_coupling_included": true, "bare_ionisation_energy_eV": 9.05, "bare_electron_affinity_eV": 2.75}, "fit": "5 cells of HfO₂(001) on 2 of PdS₂(001), with [2-10] along [110], in 60.9 Å² and 177 atoms; the film is strained by −1.4% and −2.8% in the plane and +1.2% along its normal", "values": {"valence_offset_eV": -3.56, "conduction_offset_eV": 1.83, "work_of_separation_J_per_m2": 0.33, "shortest_distance_across_A": 2.95, "interface_dipole_eV": 0.13, "alignment": "straddling (type I), with the lower conduction edge in PdS₂ and the higher valence edge in PdS₂"}, "standard_errors": {}, "definitions": {"valence_offset_eV": "The film's valence edge less the substrate's.", "conduction_offset_eV": "The film's conduction edge less the substrate's.", "work_of_separation_J_per_m2": "The energy to part the interface into two relaxed slabs, with the film still strained.", "shortest_distance_across_A": "The shortest distance between an atom of the substrate and one of the film.", "interface_dipole_eV": "How far joining raises the film's levels against the substrate's, from where a common vacuum level puts them."}, "search": ["the learned potential PET-MAD, with D3's dispersion, relaxed 32 placings, and has a work of separation of 0.29 J/m² for this one", "PdS₂ ends, before relaxing and in one cell of its face, in S₂, Pd₂ at 0.6 Å, S₂ at 1.2 Å", "HfO₂ ends, before relaxing and in one cell of its face, in O, Hf at 1.0 Å, O at 2.1 Å, O at 2.6 Å"], "other_endings": [], "bonding": "shortest distance across 2.95 Å (O–S, the film's atom first); contacts within 1.17 times their covalent radii and 0.7 Å of both atoms' shortest: none", "structure": {"cell_A": [[5.48, 5.559, 0.0], [-5.48, 5.559, 0.0], [0.0, 0.0, 53.76]], "symbols": "S S Pd Pd S S S S Pd Pd S S S S Pd Pd S S S S Pd Pd S S S S Pd Pd S S S S Pd Pd S S S S Pd Pd S S S S Pd Pd S S S S Pd Pd S S S S Pd Pd S S S S Pd Pd S S S S Pd Pd S S O Hf O O Hf O O Hf O O Hf O O Hf O O Hf O O Hf O O Hf O O Hf O O Hf O O Hf O O Hf O O Hf O O Hf O O Hf O O Hf O O Hf O O Hf O O Hf O O Hf O O Hf O O Hf O O Hf O O Hf O O Hf O O Hf O O Hf O O Hf O O Hf O O Hf O O Hf O O Hf O O Hf O O Hf O O Hf O", "substrate_atoms": 72, "positions_from_the_learned_potential_A": [[-0.57, 10.48, 6.71], [-2.17, 7.71, 6.71], [-2.73, 5.54, 7.35], [-0.01, 2.76, 7.36], [0.58, 0.6, 7.94], [2.16, 3.38, 7.94], [-2.16, 6.17, 10.45], [-0.58, 8.95, 10.45], [0.0, 0.0, 11.06], [-2.74, 8.34, 11.06], [2.17, 4.95, 11.67], [0.57, 2.17, 11.67], [-0.57, 10.51, 14.21], [-2.17, 7.73, 14.21], [-2.74, 5.56, 14.83], [0.0, 2.78, 14.83], [0.57, 0.61, 15.44], [2.17, 3.39, 15.44], [-2.17, 6.17, 17.98], [-0.57, 8.95, 17.98], [0.0, 0.0, 18.6], [-2.74, 8.34, 18.6], [2.17, 4.95, 19.22], [0.57, 2.17, 19.22], [-0.57, 10.51, 21.75], [-2.17, 7.73, 21.75], [-2.74, 5.56, 22.36], [-0.0, 2.78, 22.37], [0.58, 0.61, 22.98], [2.16, 3.39, 22.98], [-2.23, 6.15, 25.49], [-0.58, 8.97, 25.52], [5.47, 5.56, 26.18], [2.71, 2.77, 26.03], [2.1, 4.93, 26.61], [0.56, 2.19, 26.71], [-0.57, 4.93, 6.71], [3.31, 7.71, 6.71], [2.75, 5.54, 7.35], [-0.01, 8.32, 7.36], [0.58, 6.16, 7.94], [-3.32, 3.38, 7.94], [3.32, 6.17, 10.45], [-0.58, 3.39, 10.45], [0.0, 5.56, 11.06], [2.74, 8.34, 11.06], [-3.31, 4.95, 11.67], [0.57, 7.73, 11.67], [-0.57, 4.95, 14.21], [3.31, 7.73, 14.21], [2.74, 5.56, 14.83], [-0.0, 8.34, 14.83], [0.57, 6.17, 15.44], [-3.31, 3.39, 15.44], [3.31, 6.17, 17.98], [-0.57, 3.39, 17.98], [0.0, 5.56, 18.6], [2.74, 8.34, 18.6], [-3.31, 4.95, 19.22], [0.57, 7.73, 19.22], [-0.57, 4.95, 21.75], [3.31, 7.73, 21.75], [2.74, 5.56, 22.37], [-0.0, 8.34, 22.37], [0.58, 6.17, 22.99], [-3.32, 3.39, 22.98], [3.32, 6.18, 25.5], [-0.62, 3.36, 25.45], [-0.04, 5.54, 25.98], [2.7, 8.33, 26.12], [-3.32, 4.94, 26.81], [0.54, 7.68, 26.7], [-0.03, 0.47, 47.05], [-3.86, 5.47, 46.07], [-3.31, 7.14, 45.11], [-0.02, 0.47, 44.41], [0.5, 2.14, 43.41], [-3.33, 7.15, 42.38], [-0.04, 0.48, 41.81], [-3.88, 5.48, 40.77], [-3.33, 7.15, 39.72], [-0.04, 0.48, 39.22], [0.51, 2.15, 38.17], [-3.33, 7.15, 37.11], [-0.04, 0.48, 36.62], [-3.88, 5.48, 35.56], [-3.32, 7.15, 34.52], [-0.03, 0.48, 33.94], [0.51, 2.14, 32.93], [-3.29, 7.24, 31.92], [0.01, 0.58, 31.21], [-3.85, 5.55, 30.22], [-3.29, 7.24, 29.27], [-2.22, 4.91, 47.05], [-0.58, 4.36, 46.07], [-0.02, 6.03, 45.11], [-2.22, 4.92, 44.41], [-1.69, 6.59, 43.41], [-0.04, 6.04, 42.38], [-2.23, 4.93, 41.81], [-0.59, 4.37, 40.77], [-0.04, 6.04, 39.72], [-2.23, 4.93, 39.22], [-1.68, 6.59, 38.17], [-0.04, 6.04, 37.11], [-2.23, 4.93, 36.62], [-0.59, 4.37, 35.56], [-0.03, 6.04, 34.52], [-2.23, 4.93, 33.94], [-1.68, 6.59, 32.94], [-0.02, 6.09, 31.91], [-2.22, 5.01, 31.22], [-0.58, 4.41, 30.26], [-0.03, 6.05, 29.28], [-1.12, 8.25, 47.05], [0.52, 7.69, 46.07], [1.07, 9.36, 45.11], [-1.12, 8.25, 44.41], [-0.59, 9.92, 43.41], [1.06, 9.38, 42.38], [-1.13, 8.27, 41.81], [0.51, 7.71, 40.77], [1.06, 9.37, 39.72], [-1.14, 8.26, 39.22], [-0.59, 9.93, 38.17], [1.06, 9.37, 37.11], [-1.14, 8.26, 36.62], [0.51, 7.71, 35.56], [1.06, 9.37, 34.52], [-1.13, 8.26, 33.95], [-0.58, 9.92, 32.94], [1.08, 9.45, 31.92], [-1.09, 8.33, 31.23], [0.52, 7.74, 30.23], [1.04, 9.44, 29.29], [2.16, 7.14, 47.05], [3.81, 6.58, 46.07], [-1.12, 2.69, 45.11], [2.17, 7.14, 44.41], [-2.78, 3.25, 43.41], [-1.13, 2.71, 42.38], [2.15, 7.16, 41.81], [3.8, 6.59, 40.77], [-1.14, 2.7, 39.72], [2.15, 7.15, 39.22], [-2.78, 3.26, 38.17], [-1.14, 2.7, 37.11], [2.15, 7.15, 36.62], [3.8, 6.59, 35.56], [-1.13, 2.7, 34.52], [2.16, 7.15, 33.94], [-2.79, 3.26, 32.93], [-1.12, 2.77, 31.91], [2.16, 7.22, 31.21], [3.82, 6.66, 30.27], [-1.19, 2.77, 29.27], [1.07, 3.8, 47.05], [2.71, 3.25, 46.07], [3.26, 4.91, 45.11], [1.07, 3.8, 44.41], [1.6, 5.48, 43.41], [3.25, 4.93, 42.38], [1.06, 3.82, 41.81], [2.7, 3.26, 40.77], [3.25, 4.93, 39.72], [1.06, 3.81, 39.22], [1.6, 5.48, 38.17], [3.25, 4.93, 37.11], [1.06, 3.81, 36.62], [2.7, 3.26, 35.56], [3.25, 4.92, 34.52], [1.06, 3.82, 33.94], [1.6, 5.48, 32.93], [3.28, 5.0, 31.92], [1.08, 3.89, 31.22], [2.74, 3.33, 30.27], [3.34, 4.98, 29.31]], "relaxed_positions_A": [[-0.57, 10.48, 6.71], [-2.17, 7.71, 6.71], [-2.73, 5.54, 7.35], [-0.01, 2.76, 7.36], [0.58, 0.6, 7.94], [2.16, 3.38, 7.94], [-2.16, 6.17, 10.45], [-0.58, 8.95, 10.45], [0.0, 0.0, 11.06], [-2.74, 8.34, 11.06], [2.17, 4.95, 11.67], [0.57, 2.17, 11.67], [-0.57, 10.51, 14.21], [-2.17, 7.73, 14.21], [-2.74, 5.56, 14.83], [0.0, 2.78, 14.83], [0.57, 0.61, 15.44], [2.17, 3.39, 15.44], [-2.17, 6.17, 17.98], [-0.57, 8.95, 17.98], [0.0, 0.0, 18.6], [-2.74, 8.34, 18.6], [2.17, 4.95, 19.22], [0.57, 2.17, 19.22], [-0.57, 10.51, 21.75], [-2.17, 7.73, 21.75], [-2.74, 5.56, 22.38], [-0.0, 2.78, 22.38], [0.57, 0.61, 23.0], [2.16, 3.39, 22.99], [-2.23, 6.17, 25.49], [-0.58, 9.0, 25.52], [5.47, 5.6, 26.18], [2.71, 2.8, 26.03], [2.1, 4.96, 26.61], [0.57, 2.23, 26.73], [-0.57, 4.93, 6.71], [3.31, 7.71, 6.71], [2.75, 5.54, 7.35], [-0.01, 8.32, 7.36], [0.58, 6.16, 7.94], [-3.32, 3.38, 7.94], [3.32, 6.17, 10.45], [-0.58, 3.39, 10.45], [0.0, 5.56, 11.06], [2.74, 8.34, 11.06], [-3.31, 4.95, 11.67], [0.57, 7.73, 11.67], [-0.57, 4.95, 14.21], [3.31, 7.73, 14.21], [2.74, 5.56, 14.83], [0.0, 8.34, 14.83], [0.57, 6.17, 15.44], [-3.31, 3.39, 15.44], [3.31, 6.17, 17.98], [-0.57, 3.39, 17.98], [0.0, 5.56, 18.6], [2.74, 8.34, 18.6], [-3.31, 4.95, 19.22], [0.57, 7.73, 19.22], [-0.57, 4.95, 21.75], [3.31, 7.73, 21.75], [2.74, 5.56, 22.37], [-0.0, 8.34, 22.37], [0.58, 6.18, 22.99], [-3.32, 3.39, 22.99], [3.32, 6.22, 25.5], [-0.62, 3.39, 25.46], [-0.03, 5.57, 25.98], [2.7, 8.36, 26.14], [-3.31, 4.97, 26.82], [0.54, 7.7, 26.71], [-0.01, 0.47, 47.05], [-3.85, 5.47, 46.07], [-3.3, 7.14, 45.11], [-0.01, 0.47, 44.41], [0.52, 2.14, 43.41], [-3.31, 7.16, 42.38], [-0.02, 0.49, 41.81], [-3.86, 5.48, 40.77], [-3.31, 7.15, 39.72], [-0.02, 0.48, 39.22], [0.52, 2.15, 38.17], [-3.31, 7.15, 37.11], [-0.03, 0.48, 36.62], [-3.86, 5.48, 35.56], [-3.32, 7.15, 34.53], [-0.02, 0.48, 33.95], [0.53, 2.15, 32.93], [-3.28, 7.22, 31.93], [0.02, 0.56, 31.23], [-3.84, 5.53, 30.23], [-3.29, 7.22, 29.29], [-2.2, 4.92, 47.05], [-0.56, 4.36, 46.07], [-0.01, 6.03, 45.11], [-2.2, 4.92, 44.41], [-1.67, 6.59, 43.41], [-0.02, 6.04, 42.38], [-2.22, 4.93, 41.81], [-0.57, 4.37, 40.77], [-0.03, 6.04, 39.72], [-2.22, 4.93, 39.22], [-1.67, 6.6, 38.17], [-0.03, 6.04, 37.11], [-2.22, 4.93, 36.62], [-0.57, 4.37, 35.56], [-0.02, 6.04, 34.53], [-2.22, 4.93, 33.95], [-1.67, 6.6, 32.93], [-0.02, 6.07, 31.93], [-2.21, 4.99, 31.22], [-0.58, 4.38, 30.26], [-0.01, 6.03, 29.29], [-1.11, 8.25, 47.05], [0.53, 7.7, 46.07], [1.09, 9.36, 45.11], [-1.11, 8.25, 44.41], [-0.58, 9.92, 43.41], [1.07, 9.38, 42.38], [-1.12, 8.27, 41.81], [0.52, 7.71, 40.77], [1.07, 9.38, 39.72], [-1.12, 8.26, 39.22], [-0.57, 9.93, 38.17], [1.07, 9.38, 37.11], [-1.12, 8.26, 36.62], [0.52, 7.71, 35.56], [1.07, 9.38, 34.53], [-1.12, 8.27, 33.95], [-0.56, 9.93, 32.94], [1.09, 9.44, 31.93], [-1.09, 8.3, 31.24], [0.52, 7.72, 30.22], [1.04, 9.42, 29.32], [2.18, 7.14, 47.05], [3.82, 6.58, 46.07], [-1.1, 2.69, 45.11], [2.18, 7.14, 44.41], [-2.77, 3.25, 43.41], [-1.12, 2.71, 42.38], [2.17, 7.16, 41.81], [3.81, 6.6, 40.77], [-1.12, 2.7, 39.72], [2.17, 7.15, 39.22], [-2.77, 3.26, 38.17], [-1.12, 2.7, 37.11], [2.17, 7.15, 36.62], [3.81, 6.6, 35.56], [-1.12, 2.7, 34.53], [2.16, 7.16, 33.94], [-2.77, 3.27, 32.93], [-1.11, 2.75, 31.92], [2.16, 7.19, 31.22], [3.83, 6.64, 30.27], [-1.18, 2.75, 29.29], [1.08, 3.8, 47.05], [2.73, 3.25, 46.07], [3.28, 4.92, 45.11], [1.09, 3.81, 44.41], [1.62, 5.48, 43.41], [3.26, 4.93, 42.38], [1.07, 3.82, 41.81], [2.71, 3.26, 40.77], [3.26, 4.93, 39.72], [1.07, 3.82, 39.22], [1.62, 5.48, 38.17], [3.26, 4.93, 37.11], [1.07, 3.82, 36.62], [2.71, 3.26, 35.56], [3.26, 4.93, 34.53], [1.07, 3.82, 33.95], [1.61, 5.48, 32.93], [3.29, 4.98, 31.93], [1.09, 3.87, 31.23], [2.74, 3.31, 30.27], [3.35, 4.96, 29.32]], "largest_force_eV_per_A": 0.023}, "notes_on_the_results": {"warnings": ["In the slab of HfO₂, the elements' potentials have shifted from the bulk's by amounts that differ by 0.34 eV, and their mean places its edges."]}, "run_times": ["structure search with the learned potential PET-MAD and D3 (177 atoms): 328 s on 16 vCPUs (AMD EPYC).", "r²SCAN+rVV10 potentials and edges of a bulk crystal in our DFT code, 2 runs (6 to 12 atoms): 4 to 5 s each on 16 vCPUs (AMD EPYC).", "HSE06 band edges of a bulk crystal in our DFT code, 2 runs (6 to 12 atoms): 7 to 8 s each on 16 vCPUs (AMD EPYC).", "r²SCAN+rVV10 relaxation of a slab in our DFT code, 3 runs (72 to 177 atoms): 43 to 914 s each on 16 vCPUs (AMD EPYC).", "r²SCAN+rVV10 single point of a slab in our DFT code, 3 runs (72 to 177 atoms): 115 to 908 s each on 16 vCPUs (AMD EPYC, Intel Xeon)."]}